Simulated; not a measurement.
{"film": "amorphous Ga₂O₃", "defect": "one H in an oxygen vacancy", "series": "Single H atoms in oxygen vacancies in amorphous Ga₂O₃, from site to site", "method": "Plane-wave PAW DFT in our DFT code, at the one k-point (¼, ¼, ¼) and at the film's own fixed lattice. r²SCAN found the structures, with the middle of a smooth cutoff at 330 eV in the searches and then at 540 eV. HSE06, DD-PBE0 and HISS are single points at those structures, at 510 eV. DD-PBE0 has 1/ε∞ = 0.307 of exact exchange, by the film's calculated ε∞, and HISS is a double range-separated hybrid. An even number of electrons was relaxed without spin, and then tested for a lower magnetic state in r²SCAN, but in the hybrids only at saddles with a narrow gap. \"HSE06, relaxed\" is no single point, but has each structure converged again in HSE06. At each charge DFT relaxed starting structures about the site, and for a full shell that stayed there a learned potential proposed more. The lowest form at the site was taken, which needn't be the lowest in the cell. Where hops were searched, it then settled, step by step, into any lower minimum that it reaches with its electrons kept, either over less than 0.2 eV or, if that minimum is no hop away, by a way no higher than its lowest hop. Values are for the settled form unless they say otherwise. Only forms with the H on metal were searched, and a hydroxyl beside trapped electrons may lie lower. Further electrons count as the defect's if a metal within 4.2 Å of the H has a good share of them, so their trap may be a new bond beside it. Some starts at −1 moved metals or an O by 1 to 3 Å to make room for one, and how fast such a form arises is unknown. The learned potential followed up only the first round of those starts, and only where that gave a new or lower form. A hop moves an O or H by over 1.5 Å to another site, or changes what an H is bonded to. It keeps any trapped electrons at every minimum and saddle on its way, and in r²SCAN has a barrier back of at least 0.15 eV. Its barrier is r²SCAN's highest saddle over the start, with no zero-point energy or correction for images. Where it has several, those within 0.1 eV of that one were tested too, and some lower ones, as where its prefactor is large. Its rate adds the waiting time over any of them that lengthens the wait by a quarter or more in some method. An untested one may still be the slowest. A rate is along that one way, and counts no time in any minimum but the start. A hop's end may fall further. A single hop may be undone, so these aren't the activation energies of diffusion. Climbing-image nudged elastic bands (NEBs) ran towards the likeliest neighbouring minima. A saddle was sought at each hump, and any that converged was relaxed down both sides, until saddles, or NEBs with no hump, joined the two ends, or a few rounds had run. The lowest hops found are given, with each sort of end in turn. Rates are from harmonic transition-state theory with quantum modes and no thermal expansion, times Skodje and Truhlar's tunnelling factor for a parabolic barrier. A prefactor is one saddle's rate divided by exp(−barrier/kT), so it includes the zero-point energy, which the barrier leaves out. Every method's rate has r²SCAN's prefactor, in which any other mode within 15 cm⁻¹ of zero counts as 15. The modes are the whole cell's, at the lower cutoff. Structures and charges are r²SCAN's. In, Ga and Zn count as bonded to O within 2.65, 2.35 and 2.5 Å, and to H within 2.45, 2.2 and 2.25. A bond to O is broken or made if it passes that by 0.15 Å on both sides. Coordinates are in Å from the O, the vacant site, the H or the middle of two H.", "film's_making": "The film is modelled by 8 cubic, periodic and stoichiometric cells of 180 atoms, with no surface and no hydrogen of their own. A learned potential cooled each from a melt, at 10 K/ps from 1,900 to 700 K, at no pressure. r²SCAN relaxed the cells to zero pressure, though a cube keeps a shear stress of about 1 GPa, and aged them: it put a vacancy (neutral, and +2) or a proton at each O, or a hydride beside each metal atom, relaxed, undid that and relaxed again, and kept any form that was over 0.04 eV lower with no O–O or metal–metal bond. A wider search can still find lower ones. A sputtered or ALD film isn't made so, and its structure may differ.", "known_errors": "At 34 sites r²SCAN's search was repeated with twice the effort and another seed. Of their 50 lowest barriers, 37 stayed within 0.05 eV. The rest moved by a median of 24%, and three several-fold, mostly as the defect began in another form. At the full cutoff and with opposite finite differences, 12 hops' r²SCAN prefactors moved by 0.08 of a decade (root mean square; 20%), but the harmonic approximation itself wasn't tested. Converged again in cells eight times as large, in r²SCAN at the lower cutoff, 61 barriers moved by 0.10 eV (root mean square; 12% of their mean), and most where the defect rearranges the film widely. Nine more had saddles whose filled level lay over r²SCAN's conduction edge or within 0.3 eV of it, and at least four of those ionised. Even with their electrons kept at the defect, the nine fell by 25% on average (17% in HSE06 at those structures), and two by over 75%. At the same structures, 31 r²SCAN barriers differed in VASP by 0.05 eV (root mean square; 6%). Against the RPA at the same structures, 36 barriers of defects with H were on average 12% lower in r²SCAN, and 7 to 8% in HSE06 and DD-PBE0, while HISS's scattered by 12%. For 24 of bare vacancies, the root mean square difference was 5% in HSE06 and DD-PBE0, 10% in r²SCAN and 14% in HISS.", "lab_check": "We found no measured barrier or rate that is known to be this defect's, so these values are unchecked. Models of films' anneals and transistors' drift that were built on like calculations have missed their tests against measurements.", "cell": {"atoms": "Ga72 O108", "side_Å": 12.8, "film's_density_g/cm³": 5.26}, "site": "cell 7, site 131 (Ga3), an O that was chosen at random, apart from its cell's others", "charges": [{"charge": "+1", "start": {"vacant_O_site_in_the_perfect_film": {"its_metals_(and_how_many_O_each_has)": "Ga at 1.87 Å (4 O), Ga at 1.88 Å (4 O), Ga at 1.90 Å (5 O)", "Bader_charge_e": -1.32, "electron's_potential_energy_over_the_mean_at_O_eV": -0.08}, "hydrogen_is": "H on metal", "hydrogen": [{"nearest_O_Å": 2.287, "its_metals": "Ga at 1.51 Å (3 O)", "Bader_charge_e": -0.29}]}, "search": "66 relaxations at neighbouring places, 50 NEBs and 55 saddles", "hops": [{"hop": "from H on metal to a hydroxyl", "saddles_on_the_way": 1, "H_moves_Å": [1.51], "film's_change": {"furthest_move": "Ga by 0.37 Å"}, "saddle": {"its_unstable_mode_moves_most": "H", "hydrogen": [{"nearest_O_Å": 1.308, "next_O_Å": 2.47, "between_those_O_Å": 2.73, "nearest_O's_metals": "Ga at 1.83 Å (4 O), Ga at 1.84 Å (5 O)", "its_metals": "Ga at 1.76 Å (3 O)", "Bader_charge_e": 0.2}], "atoms_within_3.5_Å_of_the_moving_H_xyz": "H 0.00 0.00 0.00; O 0.62 1.09 0.36; Ga -0.70 -1.61 -0.15; O -0.54 1.18 -2.11; Ga 2.37 0.89 -0.13; O 0.98 -1.26 2.11; Ga -0.16 2.75 0.60; Ga 0.45 0.39 2.90; Ga -1.65 -0.20 -2.51; O 2.29 0.39 -1.93; O -1.34 -1.95 -2.01; O -2.60 -1.64 0.43; O -1.27 -0.55 2.94; O -0.50 -3.19 1.00; O -1.98 2.67 0.74; O -0.51 2.06 2.73", "imaginary_wavenumber_cm⁻¹": 988}, "end": {"hydrogen_is": "a hydroxyl", "hydrogen": [{"nearest_O_Å": 0.998, "next_O_Å": 2.15, "between_those_O_Å": 2.68, "nearest_O's_metals": "Ga at 1.86 Å (4 O), Ga at 1.87 Å (5 O)", "Bader_charge_e": 0.57}], "trapped_electrons": {"of_the_highest_filled_level": "Ga with 3 O has 37% (and gains 1.08 e)"}}, "end_over_the_start_eV": {"r²SCAN": 0.19, "HSE06": 0.13, "DD-PBE0": 0.16, "HISS": 0.25, "HSE06, relaxed": 0.12}, "barrier_eV": {"r²SCAN": 0.41, "HSE06": 0.41, "DD-PBE0": 0.45, "HISS": 0.53, "HSE06, relaxed": 0.41}, "barrier's_range_across_methods": {"eV": 0.12, "percent_of_their_mean": 26}, "zero-point_change_eV": -0.06, "rates": {"100 °C": {"prefactor_THz": 13.0, "log10_of_the_rate_per_second": {"r²SCAN": 7.6, "HSE06": 7.5, "DD-PBE0": 7.0, "HISS": 6.0, "HSE06, relaxed": 7.5}, "range_in_decades": 1.6, "H's_rate_over_D's": 3.0}, "250 °C": {"prefactor_THz": 5.4, "log10_of_the_rate_per_second": {"r²SCAN": 8.8, "HSE06": 8.8, "DD-PBE0": 8.4, "HISS": 7.7, "HSE06, relaxed": 8.8}, "range_in_decades": 1.1, "H's_rate_over_D's": 2.2}, "400 °C": {"prefactor_THz": 3.7, "log10_of_the_rate_per_second": {"r²SCAN": 9.5, "HSE06": 9.5, "DD-PBE0": 9.2, "HISS": 8.6, "HSE06, relaxed": 9.5}, "range_in_decades": 0.9, "H's_rate_over_D's": 1.8}}}, {"hop": "from H on metal to a hydroxyl", "saddles_on_the_way": 1, "H_moves_Å": [1.57], "film's_change": {"furthest_move": "Ga by 0.27 Å"}, "saddle": {"its_unstable_mode_moves_most": "H", "hydrogen": [{"nearest_O_Å": 1.34, "next_O_Å": 2.32, "between_those_O_Å": 2.79, "nearest_O's_metals": "Ga at 1.85 Å (4 O), Ga at 1.94 Å (6 O), Ga at 2.21 Å (5 O)", "its_metals": "Ga at 1.66 Å (3 O)", "Bader_charge_e": 0.16}], "atoms_within_3.5_Å_of_the_moving_H_xyz": "H 0.00 0.00 0.00; O 0.48 -0.06 1.25; Ga -1.17 -0.65 -0.99; O 0.08 2.31 -0.17; O -1.09 -2.19 0.40; Ga -1.31 -1.16 1.91; Ga 2.30 -0.39 1.16; Ga -0.08 1.62 2.05; Ga 1.77 2.08 -0.79; O -1.78 0.60 2.20; O 2.18 -2.09 0.39; O 2.98 0.85 -0.04; O -3.08 -0.51 -0.33; Ga 0.47 -3.16 0.03; O 0.45 -2.66 -1.84; O -1.88 -0.78 -2.77; O 1.74 1.57 -2.60", "imaginary_wavenumber_cm⁻¹": 984}, "end": {"hydrogen_is": "a hydroxyl", "hydrogen": [{"nearest_O_Å": 1.011, "next_O_Å": 2.34, "between_those_O_Å": 2.75, "nearest_O's_metals": "Ga at 1.87 Å (4 O), Ga at 1.97 Å (6 O)", "Bader_charge_e": 0.5}], "trapped_electrons": {"of_the_highest_filled_level": "Ga with 3 O has 37% (and gains 1.07 e)"}}, "end_over_the_start_eV": {"r²SCAN": 0.62, "HSE06": 0.59, "DD-PBE0": 0.62, "HISS": 0.69, "HSE06, relaxed": 0.58}, "barrier_eV": {"r²SCAN": 0.88, "HSE06": 0.94, "DD-PBE0": 1.0, "HISS": 1.09, "HSE06, relaxed": 0.94}, "barrier's_range_across_methods": {"eV": 0.21, "percent_of_their_mean": 21}, "zero-point_change_eV": -0.06, "rates": {"100 °C": {"prefactor_THz": 33.0, "log10_of_the_rate_per_second": {"r²SCAN": 1.6, "HSE06": 0.8, "DD-PBE0": 0.1, "HISS": -1.2, "HSE06, relaxed": 0.8}, "range_in_decades": 2.8, "H's_rate_over_D's": 2.7}, "250 °C": {"prefactor_THz": 16.0, "log10_of_the_rate_per_second": {"r²SCAN": 4.7, "HSE06": 4.2, "DD-PBE0": 3.6, "HISS": 2.7, "HSE06, relaxed": 4.1}, "range_in_decades": 2.0, "H's_rate_over_D's": 2.0}, "400 °C": {"prefactor_THz": 11.0, "log10_of_the_rate_per_second": {"r²SCAN": 6.4, "HSE06": 6.0, "DD-PBE0": 5.6, "HISS": 4.9, "HSE06, relaxed": 6.0}, "range_in_decades": 1.5, "H's_rate_over_D's": 1.7}}}, {"hop": "H moves among the metals", "saddles_on_the_way": 3, "H_moves_Å": [2.33], "film's_change": {"furthest_move": "O by 1.04 Å", "move_over_0.5_Å": "4 O and 2 Ga", "bonds_broken": "2 Ga–O", "bonds_made": "7 Ga–O"}, "saddle": {"its_unstable_mode_moves_most": "H", "hydrogen": [{"nearest_O_Å": 2.295, "its_metals": "Ga at 1.66 Å (4 O)", "Bader_charge_e": -0.46}], "atoms_within_3.5_Å_of_the_moving_H_xyz": "H 0.00 0.00 0.00; Ga -0.35 0.07 -1.62; Ga -2.22 -0.10 0.44; O -1.27 -1.69 0.90; Ga 0.26 -2.43 0.00; O 1.84 1.41 0.90; O 0.75 1.52 -1.83; O -0.15 -1.81 -1.73; O -2.12 0.64 -1.27; O -2.47 1.22 1.71; O -0.08 -0.27 3.31; O 2.10 -1.04 2.38; Ga 1.07 3.03 0.95; O -0.75 3.08 1.19", "imaginary_wavenumber_cm⁻¹": 227}, "end": {"hydrogen_is": "H on metal", "hydrogen": [{"nearest_O_Å": 2.387, "its_metals": "Ga at 1.66 Å (4 O), Ga at 1.90 Å (4 O)", "Bader_charge_e": -0.46}]}, "end_over_the_start_eV": {"r²SCAN": 1.65, "HSE06": 1.71, "DD-PBE0": 1.78, "HISS": 2.0, "HSE06, relaxed": 1.71}, "barrier_eV": {"r²SCAN": 1.87, "HSE06": 1.9, "DD-PBE0": 1.93, "HISS": 2.07, "HSE06, relaxed": 1.9}, "barrier's_range_across_methods": {"eV": 0.21, "percent_of_their_mean": 11}, "zero-point_change_eV": -0.04, "rates": {"100 °C": {"prefactor_THz": 38.0, "log10_of_the_rate_per_second": {"r²SCAN": -11.7, "HSE06": -12.0, "DD-PBE0": -12.5, "HISS": -14.4, "HSE06, relaxed": -12.0}, "range_in_decades": 2.8, "H's_rate_over_D's": 1.3}, "250 °C": {"prefactor_THz": 30.0, "log10_of_the_rate_per_second": {"r²SCAN": -4.5, "HSE06": -4.8, "DD-PBE0": -5.1, "HISS": -6.5, "HSE06, relaxed": -4.8}, "range_in_decades": 2.0, "H's_rate_over_D's": 1.3}, "400 °C": {"prefactor_THz": 27.0, "log10_of_the_rate_per_second": {"r²SCAN": -0.6, "HSE06": -0.8, "DD-PBE0": -1.0, "HISS": -2.1, "HSE06, relaxed": -0.8}, "range_in_decades": 1.5, "H's_rate_over_D's": 1.2}}}]}], "note_on_the_runs": "A run of rough relaxations has up to four, with the time of all and the steps of the longest.", "run_times": ["rough r²SCAN relaxations of a search, in our DFT code, 27 runs (180 atoms): 399 to 763 s each on 8 vCPUs (AMD EPYC).", "rough r²SCAN bands, with their saddles and descents, in our DFT code, 50 runs (180 atoms): 133 to 2,687 s each on 8 vCPUs (AMD EPYC).", "r²SCAN saddle search and single point, in our DFT code, 3 runs (180 atoms): 231 to 271 s each on 8 vCPUs (AMD EPYC).", "single points in HSE06, DD-PBE0, HISS, with the search for lower states, in our DFT code, 6 runs (180 atoms): 37 to 48 s each on one H200.", "HSE06 saddle search and single point, in our DFT code, 3 runs (180 atoms): 22 to 27 s each on one H200.", "r²SCAN relaxation and single point, in our DFT code, 3 runs (180 atoms): 216 to 307 s each on 8 vCPUs (AMD EPYC).", "HSE06 relaxation and single point, in our DFT code, 3 runs (180 atoms): 21 to 26 s each on one H200.", "the whole cell's rough r²SCAN force constants, by finite differences, in our DFT code, 4 runs (180 atoms): 164 to 196 s each on one H200."]}